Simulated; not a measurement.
{"property": "how strain changes a point defect's energies", "host": "In0.5Ga0.5As ordered in (001) planes", "formula": "InGaAs2", "defect": "Si on a site of Ga paired with Zn on a site of Ga", "symbol": "Si_Ga–Zn_Ga", "method": "Plane-wave PAW DFT, in a supercell of 256 sites with one k-point away from Γ, Gaussian smearing of 0.01 eV and no symmetry, at 0 K and without vibrations, dispersion or spin–orbit coupling. Each charge starts from its own lowest site, structure and spin, which a search of many sites, rebonded shapes and random moves had found in r²SCAN and HSE06, without strain and with an older build. HSE06 relaxed the atoms to 0.005 eV/Å without strain, and to 0.01 at each strain of the series. DD-r²SCAN and r²SCAN each moved the atoms again, without strain. Each method has its own lattice and elastic constants, and its cutoff's middle is 390 eV in HSE06, 450 eV in DD-r²SCAN and 450 eV in r²SCAN. DD-r²SCAN is a dielectric-dependent global hybrid on r²SCAN, whose 8.0% of exact exchange is the inverse of r²SCAN's optical permittivity. Each relaxed cell was searched for lower electronic states. A strained one starts from the unstrained structure and magnetic order, so another form may come lower under strain. Dipoles come from the stress less the perfect supercell's, averaged over the defect's own symmetry.", "known_error": "Against measurements, and as a share of their mean size, HSE06 missed the volumes of 12 dopants in Si, Ge, GaAs and diamond by 20% on average, the pressure shifts of 16 levels in Si, Ge, GaAs and InP by 19%, and the traceless dipoles of 6 defects in Si and diamond by 26%, with every clear sign right. Most of those levels' shifts are largely the band's own. No other host was checked, and so no oxide or nitride.", "definitions": "Strain and stress are positive in tension. The conventional cell's a lies along x and its b in the plane of x and y, and tensors are listed as xx, yy, zz, yz, xz and xy. The elastic dipole is minus the formation energy's slope in the strain, with the atoms' chemical potentials fixed. The relaxation volume is that energy's slope in the pressure, where 1 Å³ is 6.24 meV/GPa. It's the crystal's change of volume at a fixed number of sites. An atom's listed neighbours are only its nearest, and may leave out bonds that are over about a tenth longer. This ordered cell's [1 0 0] is zinc blende's [1 1 0]. Under biaxial strain the crystal is a film on the named plane with a free face, and under uniaxial stress a bar along the named direction with free sides, both by linear elasticity. Slopes are for the printed orientation under each equivalent plane or direction. The series takes at each sign the one that lowers the energy most, as if the defect could turn. The values hold only for the printed form and its copies under the host's symmetry. Any form on an unlike site or along an unlike bond wasn't strained, though it can lie close in energy and have slopes of the other sign.", "notes": [], "host_crystal": {"space_group": "P-4m2", "a_b_c_Å": {"HSE06": [4.16, 4.16, 5.926], "DD-r²SCAN": [4.144, 4.144, 5.91], "r²SCAN": [4.153, 4.153, 5.922]}, "volume_per_atom_Å3": {"HSE06": 25.64, "DD-r²SCAN": 25.38, "r²SCAN": 25.54}, "bulk_modulus_GPa": {"HSE06": 64, "DD-r²SCAN": 66, "r²SCAN": 64}, "elastic_constants_in_HSE06_GPa": {"C11": 119, "C12": 24, "C13": 47, "C33": 100, "C44": 47, "C66": 25}, "band_gap_eV": {"HSE06": 0.61, "DD-r²SCAN": 0.67, "r²SCAN": 0.3}, "gap_under_pressure_meV_per_GPa": {"HSE06": 103.9, "DD-r²SCAN": 99.5, "r²SCAN": 96.0}}, "states": [{"charge": 0, "net_spin_μB": 0, "structure_in_HSE06": {"point_group_within_0.04_Å": "m", "in_words": "One Zn has 4 As at 2.48 to 2.55 Å, and lies on a site of Ga, which in the perfect crystal has 4 neighbours at a mean 2.49 Å. One Si has 4 As at 2.38 to 2.42 Å, and lies on a site of Ga, which in the perfect crystal has 4 neighbours at a mean 2.49 Å.", "nearest_atoms_Å": ["Zn 2.08 0.00 0.03", "Si -2.08 0.00 -0.03", "As -0.08 0.00 -1.31", "As -4.11 0.00 -1.34", "As -2.07 -2.00 1.32", "As -2.07 2.00 1.32", "As 2.10 -2.10 1.35", "As 2.10 2.10 1.35", "As 4.15 0.00 -1.36"]}, "Bader_charges_and_volumes_in_HSE06": "Zn +0.64 e and 16.4 Å³; Si +1.17 e and 15.1 Å³; the perfect host's As -0.83 e and 31.3 Å³; the perfect host's Ga +0.83 e and 17.1 Å³; the perfect host's In +0.84 e and 22.9 Å³", "elastic_dipole_eV": {"HSE06": [-1.6, -1.8, -2.1, 0.0, -0.1, 0.0], "DD-r²SCAN": [-1.7, -1.9, -2.1, 0.0, -0.1, 0.0], "r²SCAN": [-1.8, -1.9, -2.1, 0.0, -0.1, 0.0]}, "relaxation_volume_Å3": {"HSE06": -4.6, "DD-r²SCAN": -4.5, "r²SCAN": -4.8}, "slopes_of_the_formation_energy": {"meV_per_%_of_biaxial_strain": {"(0 0 1)": {"HSE06": 15, "DD-r²SCAN": 16, "r²SCAN": 16}}, "meV_per_%_of_strain_under_uniaxial_stress": {"[1 0 0]": {"HSE06": 6, "DD-r²SCAN": 7, "r²SCAN": 7}, "[0 1 0]": {"HSE06": 9, "DD-r²SCAN": 8, "r²SCAN": 9}}}}], "agreement_of_the_methods": "Each of the defect's volumes and slopes has 3 methods. Of the 3 that aren't close to zero, they agree on every sign, and their range is a median 5% of the largest size.", "series_in_HSE06": {"hydrostatic_pressure": {"volume_change_%": [-1.5, 0.0, 1.5], "pressure_GPa": [1.0, 0.0, -0.92], "band_gap_eV": [0.708, 0.608, 0.509], "charge_0": {"change_in_formation_energy_meV": [-29, 0, 27], "mean_distance_from_Zn_to_its_4_nearest_As_Å": [2.482, 2.497, 2.513], "mean_distance_from_Si_to_its_4_nearest_As_Å": [2.393, 2.404, 2.416]}}, "biaxial_strain_on_(0 0 1)": {"strain_%": [-2.0, -1.0, 0.0, 1.0, 2.0], "stress_GPa": [-2.12, -1.02, 0.0, 0.96, 1.85], "volume_change_per_unit_strain": 1.05, "band_gap_eV": [0.675, 0.645, 0.608, 0.566, 0.484], "charge_0": {"change_in_formation_energy_meV": [-37, -17, 0, 14, 25], "mean_distance_from_Zn_to_its_4_nearest_As_Å": [2.472, 2.485, 2.497, 2.511, 2.524], "mean_distance_from_Si_to_its_4_nearest_As_Å": [2.388, 2.396, 2.404, 2.412, 2.421]}}, "uniaxial_stress_along_[1 0 0]_unless_another_is_named": {"strain_%": [-1.0, 0.0, 1.0], "stress_GPa": [-0.99, 0.0, 0.95], "volume_change_per_unit_strain": 0.52, "band_gap_eV": [0.587, 0.608, 0.552], "charge_0": {"direction": ["[0 1 0]", null, "[1 0 0]"], "change_in_formation_energy_meV": [-9, 0, 6], "mean_distance_from_Zn_to_its_4_nearest_As_Å": [2.492, 2.497, 2.505], "mean_distance_from_Si_to_its_4_nearest_As_Å": [2.4, 2.404, 2.408]}}}, "run_times": ["HSE06 relaxation and search for lower states of the perfect supercell, in the DFT code (256 atoms): 104 s on one H200.", "HSE06 relaxation and search for lower states, in the DFT code (256 atoms): 124 s on one H100.", "HSE06 relaxations and searches for lower states under strain of the perfect supercell, in the DFT code, 4 runs (256 atoms): 194 to 353 s each on one H200.", "HSE06 relaxations and searches for lower states under strain, in the DFT code (256 atoms): 825 s on one H100.", "DD-r²SCAN relaxation and search for lower states of the perfect supercell, in the DFT code (256 atoms): 133 s on one H200.", "DD-r²SCAN relaxation and search for lower states, in the DFT code (256 atoms): 146 s on one H100.", "r²SCAN relaxation and search for lower states of the perfect supercell, in the DFT code (256 atoms): 312 s on 32 vCPUs (AMD EPYC).", "r²SCAN relaxation and search for lower states, in the DFT code (256 atoms): 526 s on 32 vCPUs (AMD EPYC 9755)."]}